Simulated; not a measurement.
{"series": "Paramagnetic pairs with N on a site of O in rock-salt MgO, at the charge 0", "what_changes": "its partner (a small v is a vacancy)", "about": "These values are gathered from the members' own records, and the series may have further members that aren't given here. A pair of members is compared in the methods that have both. The methods disagree on it if two put it in opposite orders, each by more than any stated margin, and it's otherwise too close to tell if one is within that margin. Signs are counted likewise. A percentage is null where the mean size is within the margin. Agreement between methods doesn't show that they're right.", "quantities": [{"quantity": "the principal hyperfine coupling of ²⁵Mg, for the shell and along the axis where it's largest in HSE06, in MHz", "methods_and_checks": ["These are calculated by DFT in VASP, in HSE06, a dielectric-dependent PBE0, r²SCAN and PBEsol, all at HSE06's static structure, with no spin–orbit coupling. Even in the hybrids, a small isotropic part can be off by tens of per cent or more for that reason, as each record's tests on radicals show. Each cell has one k-point. For the same spin density a coupling goes as 1/S. Against measured couplings, HSE06's median error in size was 7% for nuclei other than transition-metal guests' own, which passed our check, and 39% for those, which missed it: d³ and d⁵ ions were too small, and the d⁷ and d⁸ ions of Co, Ni and Cu too large."], "members": [{"member": "Li_Mg, S = 1", "HSE06": 2.18, "DD-PBE0": 2.06, "r²SCAN": 2.29, "PBEsol": 2.06}, {"member": "Na_Mg, S = 1", "HSE06": 2.26, "DD-PBE0": 2.13, "r²SCAN": 2.34, "PBEsol": 2.1}, {"member": "Ti_Mg, S = 1/2", "note": "the PAW file's error in its metal's a is large", "HSE06": 0.59, "DD-PBE0": 0.53, "r²SCAN": 0.71, "PBEsol": 0.73}, {"member": "v_Mg, S = 1/2", "note": "never the lowest charge", "HSE06": 6.75, "DD-PBE0": 7.16, "r²SCAN": 5.88, "PBEsol": 4.11}, {"member": "v_O, S = 1/2", "HSE06": -16.9, "DD-PBE0": -16.7, "r²SCAN": -16.5, "PBEsol": -18.2}], "agreement": {"margin": 1.0, "all methods": {"on_each_member's_sign": {"agree": 4, "disagree": 0, "too_close_to_tell": 1}, "on_each_pair's_order": {"agree": 9, "disagree": 0, "too_close_to_tell": 1}}, "DD-PBE0 against HSE06": {"on_each_member's_sign": {"agree": 4, "disagree": 0, "too_close_to_tell": 1}, "on_each_pair's_order": {"agree": 9, "disagree": 0, "too_close_to_tell": 1}, "mean_difference": 0.06, "mean_absolute_difference_as_percent_of_the_mean_size": 3.2, "mean_absolute_difference_in_changes_between_members_as_percent_of_their_mean_size": 2.9}, "r²SCAN against HSE06": {"on_each_member's_sign": {"agree": 4, "disagree": 0, "too_close_to_tell": 1}, "on_each_pair's_order": {"agree": 9, "disagree": 0, "too_close_to_tell": 1}, "mean_difference": -0.032, "mean_absolute_difference_as_percent_of_the_mean_size": 5.5, "mean_absolute_difference_in_changes_between_members_as_percent_of_their_mean_size": 5.3}, "PBEsol against HSE06": {"on_each_member's_sign": {"agree": 4, "disagree": 0, "too_close_to_tell": 1}, "on_each_pair's_order": {"agree": 9, "disagree": 0, "too_close_to_tell": 1}, "mean_difference": -0.816, "mean_absolute_difference_as_percent_of_the_mean_size": 15.2, "mean_absolute_difference_in_changes_between_members_as_percent_of_their_mean_size": 13.8}}}, {"quantity": "the principal hyperfine coupling of ¹⁷O, for the shell and along the axis where it's largest in HSE06, in MHz", "methods_and_checks": ["These are calculated by DFT in VASP, in HSE06, a dielectric-dependent PBE0, r²SCAN and PBEsol, all at HSE06's static structure, with no spin–orbit coupling. Even in the hybrids, a small isotropic part can be off by tens of per cent or more for that reason, as each record's tests on radicals show. Each cell has one k-point. For the same spin density a coupling goes as 1/S. Against measured couplings, HSE06's median error in size was 7% for nuclei other than transition-metal guests' own, which passed our check, and 39% for those, which missed it: d³ and d⁵ ions were too small, and the d⁷ and d⁸ ions of Co, Ni and Cu too large."], "members": [{"member": "Li_Mg, S = 1", "HSE06": -13.2, "DD-PBE0": -12.8, "r²SCAN": -15.6, "PBEsol": -13.4}, {"member": "Na_Mg, S = 1", "HSE06": -13.8, "DD-PBE0": -13.4, "r²SCAN": -16.3, "PBEsol": -13.8}, {"member": "Ti_Mg, S = 1/2", "note": "the PAW file's error in its metal's a is large", "HSE06": -6.28, "DD-PBE0": -6.36, "r²SCAN": -9.99, "PBEsol": -5.83}, {"member": "v_Mg, S = 1/2", "note": "never the lowest charge", "HSE06": -93.5, "DD-PBE0": -94.4, "r²SCAN": -105.0, "PBEsol": -86.4}, {"member": "v_O, S = 1/2", "HSE06": -23.8, "DD-PBE0": -23.9, "r²SCAN": -25.5, "PBEsol": -23.9}], "agreement": {"margin": 1.0, "all methods": {"on_each_member's_sign": {"agree": 5, "disagree": 0}, "on_each_pair's_order": {"agree": 9, "disagree": 0, "too_close_to_tell": 1}}, "DD-PBE0 against HSE06": {"on_each_member's_sign": {"agree": 5, "disagree": 0}, "on_each_pair's_order": {"agree": 9, "disagree": 0, "too_close_to_tell": 1}, "mean_difference": -0.056, "mean_absolute_difference_as_percent_of_the_mean_size": 1.2, "mean_absolute_difference_in_changes_between_members_as_percent_of_their_mean_size": 1.7}, "r²SCAN against HSE06": {"on_each_member's_sign": {"agree": 5, "disagree": 0}, "on_each_pair's_order": {"agree": 9, "disagree": 0, "too_close_to_tell": 1}, "mean_difference": -4.36, "mean_absolute_difference_as_percent_of_the_mean_size": 14.5, "mean_absolute_difference_in_changes_between_members_as_percent_of_their_mean_size": 11.3}, "PBEsol against HSE06": {"on_each_member's_sign": {"agree": 5, "disagree": 0}, "on_each_pair's_order": {"agree": 9, "disagree": 0, "too_close_to_tell": 1}, "mean_difference": 1.45, "mean_absolute_difference_as_percent_of_the_mean_size": 5.2, "mean_absolute_difference_in_changes_between_members_as_percent_of_their_mean_size": 8.2}}}]}